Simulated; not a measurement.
{"formula": "Sr5P4", "space_group": "Cmce", "property": "effective masses", "method": {"name": "r²SCAN+rVV10 without spin–orbit coupling or phonons, as the bare bands' conductivity masses, averaged over each edge's carriers at 300 K", "program": "The DFT code and BoltzTraP2 26.3.1", "known_error": "In our tests against HSE06 with spin–orbit coupling, r²SCAN's mean masses were 8% off for the electrons of 12 semiconductors and 13% off for the holes of nine, which were mostly too light."}, "notes": ["A carrier's mass is the harmonic mean over directions.", "The distance to the next band is the least at one k-point, among the states within 0.1 eV of the edge.", "Coordinates of k are in the reciprocal axes of the conventional cell."], "caution": "The crystal's structure or ground state is in some doubt; see the notes after the results.", "structure": {"cell": {"a": 15.725, "b": 7.917, "c": 7.963}, "sites": [["Sr", "4a", 0, 0, 0], ["Sr", "16g", 0.147, 0.1687, 0.3364], ["P", "8d", 0.1964, 0, 0], ["P", "8f", 0, 0.103, 0.6025]], "relaxed_in": "r²SCAN+rVV10", "starting_structure": "a guess, made by putting other elements into another crystal's structure, and relaxing or resizing it with learned potentials"}, "values": {"electron_mass_mₑ": 1.2, "electron_masses_by_direction_mₑ": {"along c": 0.72, "along b": 0.9, "along a": 10}, "electron_density_of_states_mass_mₑ": 5.1, "effective_density_of_conduction_states_at_300_K_per_cm3": 2.9e+20, "conduction_bottom_at": "zone-boundary point k = (0, 0, 0.5)", "distance_to_the_next_conduction_band_eV": 0.0, "hole_mass_mₑ": 0.89, "hole_masses_by_direction_mₑ": {"along c": 0.48, "along b": 0.81, "along a": 16}, "hole_density_of_states_mass_mₑ": 1.5, "effective_density_of_valence_states_at_300_K_per_cm3": 4.4e+19, "valence_top_at": "Γ", "distance_to_the_next_valence_band_eV": 0.33}, "ground_state": {"method": "r²SCAN+rVV10", "program": "dft", "energy_above_hull_meV_per_atom": 0, "magnetic_order": "none"}, "notes_on_the_results": {"notes": ["Two bands meet at the conduction bottom, to within 5 meV.", "The remaining notes are on the crystal's structure and ground state.", "The crystal's relaxation began in space group Pnma with 36 atoms in the primitive cell, and ended within 0.03 Å of the higher symmetry of space group Cmce.", "At its size, the gap in r²SCAN+rVV10 is typically 20 to 40% too narrow, by our tests, and can be under half the real one."]}, "run_times": {"this_property": ["r²SCAN+rVV10 single point with band energies, 6 runs (18 atoms, 3×3×3 k-mesh): from 8 s (bands at 36 k-points) to 32 s (bands at 320 k-points) on 16 vCPUs (AMD EPYC), summing to 2.3 min.", "r²SCAN+rVV10 single point with band energies (18 atoms, 3×3×3 k-mesh, bands at 1 k-point): 12 s on 4 vCPUs (AMD EPYC).", "BoltzTraP2, band interpolation and Boltzmann transport (18 atoms, 6 bands, 718 irreducible k-points): 17 s on 4 vCPUs (AMD EPYC).", "Together these used 38 vCPU-minutes."]}}